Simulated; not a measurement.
{"subject": "Diffusion of H as an interstitial along the Σ3 (111)[1-10] symmetric tilt boundary of TiN (rock salt)", "series": ["Interstitials diffusing along the Σ3 (111)[1-10] symmetric tilt boundary of TiN (rock salt), in which the moving element changes", "Diffusion of H as an interstitial along grain boundaries of TiN (rock salt), in which the boundary changes"], "method": "Plane-wave PAW r²SCAN, at a cutoff of 510 eV, with no spin–orbit coupling, zero-point energy, tunnelling or entropy. The periodic cell has 180 sites and one defect, 9.0 Å from its images. Its size is fixed, as are the atoms at its second boundary, 12.3 Å away. The perfect crystal's cell has 128 sites, and meshes that are about as dense. A learned potential proposed the defect's forms and the hops between them, some of several atoms at once, within about 4.5 Å of the boundary. An optimiser of ours then relaxed on r²SCAN's forces the forms that might be lowest, and the forms and saddles of the lowest routes, aiming at 0.03 eV/Å, on 6 k-points and with a Gaussian smearing of 0.25 eV. Those runs had no spin. Hops in which atoms pass from site to site in a ring round the cell were left out. Each relaxed hop was traced from end to end, in steps that move no atom by more than about 0.7 Å, so a short one may have no points but its ends and its top. No frequencies were calculated. Each energy is a single point on 34 k-points, with a search for lower electronic states, extrapolated from a smearing of 0.15 eV. There the program solves a few k-points and interpolates to the rest, and the search's trials take a coarser mesh. The other methods are such single points on r²SCAN's deciding structures, on 34 k-points, scaled to their own volume of TiN: PBEsol (480 eV, lengths × 0.9931) and RPBE (480 eV, lengths × 1.01). Lengths, charges and moments are r²SCAN's. A route is a chain of hops that carries H on without end, at least partly along the named direction, and its migration barrier is its highest point over that defect's lowest form. Each migration barrier counts from the lowest state in its own cell, so where the boundary binds the mover it can have a higher one than the crystal and still carry more.", "known_errors": "In random cases without a gap, a second search, twice as hard and on another potential, changed the easiest direction's value by 0.03 eV on average (2% of the mean value), and by over 0.1 eV in 4 of 32, and the other direction's by 0.02 eV on average (1% of the mean value), and by over 0.1 eV in 3 of 32. In tests, mostly of metals' grain boundaries, a new search in a cell of about twice the area changed the easiest direction's value by 0.15 eV on average (8% of the mean value), and by over 0.1 eV in 7 of 12, and the other direction's by 0.13 eV on average (6% of the mean value), and by over 0.1 eV in 3 of 11. One ordered boundary or interface at 0 K isn't a real one, which is more disordered and has many routes.", "lab_check": "Too few measurements could be compared to pass or fail our migration barriers in conducting compounds. The mean error of r²SCAN was 1.56 eV for 3 loosely measured activation energies of guests in films of TiN (205% of their size, with all of ours too high). Such measurements disagree widely, and a film may have open gaps between its grains.", "clean_boundary": {"method": "r²SCAN", "crystal": "rock salt", "sigma": 3, "disorientation_deg": 60.0, "energy_J_m2": 0.437, "excess_volume_A": 0.09, "roomiest_hole_radius_A": 1.84, "roomiest_hole_radius_in_the_bulk_A": 1.83, "repeat_in_coincidence_cells": 1, "found_by": "A search of 1,149 trials on interatomic potentials, ranked by the learned PET-MAD, varied the grains' slide, the boundary's number of atoms and its repeat, at the crystal's composition. r²SCAN relaxed the lowest candidates, and this is the lowest of those that ended soundly, or the simplest that ties with it."}, "in_the_perfect_crystal": [{"defect": "H as an interstitial", "searched": {"PET-MAD": {"starts": 22, "forms": 2, "paths": 23}, "r²SCAN": {"forms": 2, "paths": 3}}, "forms": [{"form": "A", "H": {"neighbours_A": {"Ti": [1.79, 1.79, 1.79, 1.8], "N": [1.95, 1.96, 1.96, 1.96]}, "next_atom_beyond_those_A": 3.5, "Voronoi_volume_A3": 5.6, "Bader_charge_e": -0.38}, "over_the_lowest_form_eV": {"r²SCAN": 0.0}}, {"form": "B", "H": {"neighbours_A": {"N": [1.04]}, "next_atom_beyond_those_A": 1.92, "Voronoi_volume_A3": 6.2, "Bader_charge_e": 0.19}, "over_the_lowest_form_eV": {"r²SCAN": 0.12}}], "main_hops": [{"hop": 1, "between_forms": ["B", "B"], "atoms_that_move_A": [["H", 1.15]], "H_at_the_top": {"neighbours_A": {"N": [1.03]}, "next_atom_beyond_those_A": 1.82, "Voronoi_volume_A3": 6.4, "Bader_charge_e": 0.21}, "top_over_its_two_ends_eV": {"r²SCAN": [0.17, 0.17]}, "top_over_the_lowest_form_eV": {"r²SCAN": 0.29}}, {"hop": 2, "between_forms": ["B", "A"], "atoms_that_move_A": [["H", 0.84]], "H_at_the_top": {"neighbours_A": {"N": [1.34]}, "next_atom_beyond_those_A": 1.78, "Voronoi_volume_A3": 5.9, "Bader_charge_e": -0.13}, "top_over_its_two_ends_eV": {"r²SCAN": [0.32, 0.44]}, "top_over_the_lowest_form_eV": {"r²SCAN": 0.44}}], "lowest_route_in_any_direction": {"hops_in_a_repeat": 4, "repeat_A": 3.0, "highest_hop": 2, "migration_barrier_eV": {"r²SCAN": 0.44, "PBEsol": 0.32, "RPBE": 0.37}}}], "at_the_boundary": [{"defect": "H as an interstitial", "searched": {"PET-MAD": {"starts": 54, "forms": 12, "paths": 155}, "r²SCAN": {"forms": 3, "paths": 3, "further_tops_looked_at": 3}}, "forms": [{"form": "A", "H": {"height_A": 0.0, "neighbours_A": {"Ti": [1.73, 1.73, 1.73]}, "next_atom_beyond_those_A": 2.19, "Voronoi_volume_A3": 6.5, "Bader_charge_e": -0.45}, "over_the_lowest_form_eV": {"r²SCAN": 0.0}}, {"form": "B", "H": {"height_A": 0.29, "neighbours_A": {"N": [1.06]}, "next_atom_beyond_those_A": 1.55, "Voronoi_volume_A3": 5.9, "Bader_charge_e": 0.3}, "over_the_lowest_form_eV": {"r²SCAN": 1.36}}], "main_hops": [{"hop": 1, "between_forms": ["A", "B"], "atoms_that_move_A": [["H", 1.75]], "H_at_the_top": {"height_A": 0.47, "neighbours_A": {"N": [1.04]}, "next_atom_beyond_those_A": 1.79, "Voronoi_volume_A3": 6.2, "Bader_charge_e": 0.18}, "top_over_its_two_ends_eV": {"r²SCAN": [1.5, 0.14]}, "top_over_the_lowest_form_eV": {"r²SCAN": 1.5}}], "lowest_route_along_[1-10]": {"hops_in_a_repeat": 2, "repeat_A": {"[1-10]": 1.5, "[11-2]": 2.59}, "highest_hop": 1, "migration_barrier_eV": {"r²SCAN": 1.5, "PBEsol": 1.38, "RPBE": 1.29}}, "lowest_route_along_[11-2]": {"hops_in_a_repeat": 2, "repeat_A": {"[1-10]": 1.5, "[11-2]": 2.59}, "highest_hop": 1, "migration_barrier_eV": {"r²SCAN": 1.5, "PBEsol": 1.38, "RPBE": 1.29}}}], "result": {"in the perfect crystal": {"migration_barrier_eV": {"r²SCAN": 0.44, "PBEsol": 0.32, "RPBE": 0.37}}, "along [1-10]": {"migration_barrier_eV": {"r²SCAN": 1.5, "PBEsol": 1.38, "RPBE": 1.29}}, "along [11-2]": {"migration_barrier_eV": {"r²SCAN": 1.5, "PBEsol": 1.38, "RPBE": 1.29}}, "segregation_energy_eV_negative_if_bound": {"r²SCAN": -1.41, "PBEsol": -1.27, "RPBE": -1.26}, "easiest_top_over_the_lowest_state_in_the_perfect_crystal_eV": {"r²SCAN": 0.08, "PBEsol": 0.11, "RPBE": 0.03}, "easiest_direction_less_the_perfect_crystal_eV": {"r²SCAN": 1.06, "PBEsol": 1.06, "RPBE": 0.92}, "agreement": "The methods agree on the sign. In r²SCAN, PBEsol and RPBE the migration barrier is higher along the boundary. They span 0.14 eV, or 13% of the largest.", "with_the_segregation_energy_counted": {"about": "That difference plus the segregation energy is the change in the activation energy of the flux that this defect carries, while it's dilute and in equilibrium with the perfect crystal. A strongly bound one soon fills its sites, and then gains less. Another defect may carry more.", "easiest_direction_less_the_perfect_crystal_eV": {"r²SCAN": -0.35, "PBEsol": -0.21, "RPBE": -0.34}, "agreement": "The methods agree on the sign. In r²SCAN, PBEsol and RPBE that flux has a lower activation energy along the boundary. They span 0.14 eV, or 40% of the largest."}, "log10_rates": {"about": "The common logarithm of (kT/h) exp(−E/kT), per second, with that migration barrier as E. The prefactor is assumed, and entropies and correlation are left out, so it may be off by a few powers of ten. It's for a defect that is already there.", "at_100_C": {"easiest direction": {"r²SCAN": -7.4, "PBEsol": -5.7, "RPBE": -4.5, "spread": 2.9}, "perfect crystal": {"r²SCAN": 6.9, "PBEsol": 8.6, "RPBE": 7.9, "spread": 1.7}}, "at_400_C": {"easiest direction": {"r²SCAN": 1.9, "PBEsol": 2.8, "RPBE": 3.5, "spread": 1.6}, "perfect crystal": {"r²SCAN": 9.9, "PBEsol": 10.8, "RPBE": 10.4, "spread": 0.9}}}}, "structures": {"of": "H as an interstitial, at the boundary, relaxed in r²SCAN", "cell_A": [[8.9778, 0.0, 0.0], [4.4889, 7.775, 0.0], [0.0, 0.0, 24.6156]], "boundary_at_z_A": 12.31, "symbols": "Ti N N Ti N N Ti N N Ti N N Ti N N Ti N N Ti N N Ti N N Ti N N Ti N Ti N Ti N Ti N Ti N Ti N Ti N Ti N Ti Ti N Ti N Ti N Ti N Ti N Ti N Ti N Ti N Ti Ti N Ti N Ti N Ti N Ti N Ti N Ti N Ti N Ti Ti N Ti N Ti N Ti N Ti N Ti N Ti N Ti N Ti Ti N Ti N Ti N Ti N Ti N Ti N Ti N Ti N Ti Ti N Ti N Ti N Ti N Ti N Ti N Ti N Ti N Ti Ti N Ti N Ti N Ti N Ti N Ti N Ti N Ti N Ti Ti N Ti N Ti N Ti N Ti N Ti N Ti N Ti N Ti Ti N Ti N Ti N Ti N Ti N Ti N Ti N Ti N Ti H", "lowest_form_A": [[3.74, 2.16, 0.0], [0.75, 0.43, 1.29], [0.75, 0.43, 23.32], [5.24, 4.75, 0.0], [2.24, 3.02, 1.29], [2.24, 3.02, 23.32], [6.73, 7.34, 0.0], [3.74, 5.62, 1.29], [3.74, 5.62, 23.32], [6.73, 2.16, 0.0], [3.74, 0.43, 1.29], [3.74, 0.43, 23.32], [8.23, 4.75, 0.0], [5.24, 3.02, 1.29], [5.24, 3.02, 23.32], [9.73, 7.34, 0.0], [6.73, 5.62, 1.29], [6.73, 5.62, 23.32], [9.73, 2.16, 0.0], [6.73, 0.43, 1.29], [6.73, 0.43, 23.32], [11.22, 4.75, 0.0], [8.23, 3.02, 1.29], [8.23, 3.02, 23.32], [12.72, 7.34, 0.0], [9.73, 5.62, 1.29], [9.73, 5.62, 23.32], [2.24, 1.3, 2.48], [3.74, 2.16, 3.7], [0.75, 0.43, 4.94], [2.24, 1.3, 6.15], [3.74, 2.16, 7.36], [0.74, 0.43, 8.6], [2.24, 1.29, 9.77], [3.76, 2.17, 10.99], [0.75, 0.43, 12.31], [3.76, 2.17, 13.62], [2.24, 1.29, 14.85], [0.74, 0.43, 16.02], [3.74, 2.16, 17.26], [2.24, 1.3, 18.47], [0.75, 0.43, 19.68], [3.74, 2.16, 20.92], [2.24, 1.3, 22.14], [3.74, 3.89, 2.48], [5.24, 4.75, 3.7], [2.24, 3.02, 4.94], [3.74, 3.89, 6.15], [5.24, 4.75, 7.36], [2.24, 3.03, 8.6], [3.75, 3.89, 9.82], [5.24, 4.75, 11.01], [2.24, 3.02, 12.31], [5.24, 4.75, 13.6], [3.75, 3.89, 14.8], [2.24, 3.03, 16.02], [5.24, 4.75, 17.26], [3.74, 3.89, 18.47], [2.24, 3.02, 19.68], [5.24, 4.75, 20.92], [3.74, 3.89, 22.14], [5.24, 6.48, 2.48], [6.73, 7.34, 3.7], [3.74, 5.62, 4.93], [5.24, 6.48, 6.15], [6.73, 7.34, 7.36], [3.74, 5.61, 8.6], [5.24, 6.47, 9.82], [6.73, 7.32, 10.99], [3.74, 5.61, 12.31], [6.73, 7.32, 13.62], [5.23, 6.47, 14.8], [3.74, 5.62, 16.02], [6.73, 7.34, 17.26], [5.24, 6.48, 18.47], [3.74, 5.62, 19.68], [6.73, 7.34, 20.92], [5.24, 6.48, 22.14], [5.24, 1.3, 2.48], [6.73, 2.16, 3.7], [3.74, 0.43, 4.94], [5.24, 1.3, 6.15], [6.73, 2.16, 7.36], [3.74, 0.43, 8.6], [5.25, 1.3, 9.81], [6.73, 2.16, 11.01], [3.74, 0.43, 12.31], [6.73, 2.16, 13.6], [5.24, 1.3, 14.8], [3.74, 0.43, 16.02], [6.73, 2.16, 17.26], [5.24, 1.3, 18.47], [3.74, 0.43, 19.68], [6.73, 2.16, 20.92], [5.24, 1.3, 22.14], [6.73, 3.89, 2.48], [8.23, 4.75, 3.7], [5.24, 3.02, 4.94], [6.73, 3.89, 6.15], [8.23, 4.75, 7.36], [5.24, 3.02, 8.6], [6.73, 3.88, 9.82], [8.23, 4.75, 11.01], [5.24, 3.02, 12.31], [8.23, 4.75, 13.6], [6.73, 3.89, 14.8], [5.24, 3.02, 16.02], [8.23, 4.75, 17.26], [6.73, 3.89, 18.47], [5.24, 3.02, 19.68], [8.23, 4.75, 20.92], [6.73, 3.89, 22.14], [8.23, 6.48, 2.48], [9.73, 7.34, 3.7], [6.73, 5.62, 4.94], [8.23, 6.48, 6.15], [9.72, 7.34, 7.36], [6.73, 5.61, 8.6], [8.23, 6.47, 9.82], [9.72, 7.34, 11.01], [6.73, 5.61, 12.31], [9.72, 7.34, 13.61], [8.23, 6.47, 14.8], [6.73, 5.61, 16.02], [9.72, 7.34, 17.25], [8.23, 6.48, 18.47], [6.73, 5.62, 19.68], [9.73, 7.34, 20.92], [8.23, 6.48, 22.14], [8.23, 1.3, 2.48], [9.73, 2.16, 3.7], [6.73, 0.43, 4.93], [8.23, 1.3, 6.15], [9.73, 2.16, 7.36], [6.73, 0.43, 8.6], [8.22, 1.3, 9.81], [9.7, 2.17, 10.99], [6.73, 0.43, 12.31], [9.7, 2.17, 13.62], [8.22, 1.3, 14.8], [6.73, 0.43, 16.02], [9.73, 2.16, 17.26], [8.23, 1.3, 18.47], [6.73, 0.43, 19.68], [9.73, 2.16, 20.92], [8.23, 1.3, 22.14], [9.73, 3.89, 2.48], [11.22, 4.75, 3.7], [8.23, 3.02, 4.94], [9.73, 3.89, 6.15], [11.22, 4.75, 7.36], [8.23, 3.02, 8.6], [9.72, 3.89, 9.81], [11.22, 4.74, 11.01], [8.23, 3.02, 12.31], [11.22, 4.74, 13.61], [9.72, 3.89, 14.8], [8.23, 3.02, 16.02], [11.22, 4.75, 17.25], [9.73, 3.89, 18.47], [8.23, 3.02, 19.68], [11.22, 4.75, 20.92], [9.73, 3.89, 22.14], [11.22, 6.48, 2.48], [12.72, 7.34, 3.7], [9.73, 5.62, 4.93], [11.22, 6.48, 6.15], [12.72, 7.34, 7.36], [9.73, 5.62, 8.6], [11.22, 6.48, 9.82], [12.72, 7.34, 11.01], [9.73, 5.61, 12.31], [12.72, 7.34, 13.61], [11.22, 6.48, 14.79], [9.73, 5.61, 16.02], [12.72, 7.34, 17.25], [11.22, 6.48, 18.46], [9.73, 5.62, 19.68], [12.72, 7.34, 20.92], [11.22, 6.48, 22.14], [2.24, 1.29, 12.31]], "top_of_the_easiest_route_A": [[3.74, 2.16, 0.0], [0.75, 0.43, 1.29], [0.75, 0.43, 23.32], [5.24, 4.75, 0.0], [2.24, 3.02, 1.29], [2.24, 3.02, 23.32], [6.73, 7.34, 0.0], [3.74, 5.62, 1.29], [3.74, 5.62, 23.32], [6.73, 2.16, 0.0], [3.74, 0.43, 1.29], [3.74, 0.43, 23.32], [8.23, 4.75, 0.0], [5.24, 3.02, 1.29], [5.24, 3.02, 23.32], [9.73, 7.34, 0.0], [6.73, 5.62, 1.29], [6.73, 5.62, 23.32], [9.73, 2.16, 0.0], [6.73, 0.43, 1.29], [6.73, 0.43, 23.32], [11.22, 4.75, 0.0], [8.23, 3.02, 1.29], [8.23, 3.02, 23.32], [12.72, 7.34, 0.0], [9.73, 5.62, 1.29], [9.73, 5.62, 23.32], [2.24, 1.3, 2.48], [3.74, 2.16, 3.7], [0.75, 0.43, 4.94], [2.24, 1.29, 6.15], [3.74, 2.16, 7.36], [0.75, 0.43, 8.6], [2.25, 1.3, 9.82], [3.74, 2.16, 11.04], [0.76, 0.44, 12.31], [3.79, 2.19, 13.69], [2.21, 1.27, 14.88], [0.74, 0.43, 16.02], [3.74, 2.16, 17.25], [2.24, 1.3, 18.47], [0.74, 0.43, 19.68], [3.74, 2.16, 20.92], [2.24, 1.3, 22.14], [3.74, 3.89, 2.48], [5.24, 4.75, 3.7], [2.24, 3.02, 4.93], [3.74, 3.88, 6.15], [5.24, 4.75, 7.36], [2.24, 3.02, 8.6], [3.74, 3.88, 9.82], [5.24, 4.75, 11.0], [2.13, 3.13, 12.24], [5.24, 4.75, 13.6], [3.74, 3.94, 14.83], [2.24, 3.03, 16.02], [5.24, 4.75, 17.25], [3.74, 3.89, 18.47], [2.25, 3.02, 19.68], [5.24, 4.75, 20.91], [3.74, 3.89, 22.14], [5.24, 6.48, 2.48], [6.73, 7.34, 3.7], [3.74, 5.61, 4.94], [5.24, 6.48, 6.15], [6.73, 7.34, 7.36], [3.74, 5.61, 8.6], [5.24, 6.47, 9.82], [6.73, 7.33, 11.0], [3.74, 5.62, 12.3], [6.74, 7.35, 13.6], [5.25, 6.48, 14.78], [3.74, 5.62, 16.02], [6.74, 7.34, 17.26], [5.24, 6.48, 18.47], [3.74, 5.62, 19.68], [6.73, 7.34, 20.92], [5.24, 6.48, 22.13], [5.24, 1.3, 2.48], [6.73, 2.16, 3.7], [3.74, 0.43, 4.93], [5.24, 1.29, 6.15], [6.73, 2.16, 7.36], [3.74, 0.43, 8.6], [5.23, 1.3, 9.82], [6.73, 2.16, 11.0], [3.77, 0.27, 12.24], [6.74, 2.16, 13.6], [5.28, 1.27, 14.83], [3.75, 0.42, 16.02], [6.73, 2.16, 17.25], [5.24, 1.3, 18.47], [3.74, 0.43, 19.68], [6.74, 2.16, 20.91], [5.24, 1.3, 22.14], [6.73, 3.89, 2.48], [8.23, 4.75, 3.7], [5.24, 3.02, 4.94], [6.73, 3.88, 6.14], [8.23, 4.75, 7.35], [5.23, 3.02, 8.6], [6.73, 3.88, 9.81], [8.22, 4.74, 10.99], [5.28, 3.05, 12.29], [8.23, 4.75, 13.6], [6.73, 3.88, 14.79], [5.24, 3.02, 16.02], [8.23, 4.75, 17.25], [6.74, 3.89, 18.47], [5.24, 3.02, 19.68], [8.23, 4.75, 20.92], [6.73, 3.89, 22.14], [8.23, 6.48, 2.48], [9.72, 7.34, 3.7], [6.73, 5.61, 4.94], [8.23, 6.48, 6.14], [9.72, 7.34, 7.35], [6.73, 5.61, 8.59], [8.22, 6.46, 9.8], [9.74, 7.32, 10.99], [6.74, 5.6, 12.3], [9.74, 7.33, 13.6], [8.23, 6.48, 14.79], [6.73, 5.62, 16.01], [9.72, 7.34, 17.26], [8.23, 6.48, 18.47], [6.74, 5.61, 19.68], [9.73, 7.34, 20.92], [8.23, 6.48, 22.13], [8.23, 1.3, 2.48], [9.72, 2.16, 3.7], [6.73, 0.43, 4.94], [8.23, 1.29, 6.15], [9.72, 2.15, 7.36], [6.73, 0.43, 8.6], [8.23, 1.3, 9.82], [9.71, 2.16, 11.0], [6.74, 0.42, 12.3], [9.74, 2.16, 13.6], [8.24, 1.3, 14.78], [6.74, 0.43, 16.02], [9.73, 2.16, 17.26], [8.23, 1.3, 18.47], [6.74, 0.43, 19.68], [9.73, 2.16, 20.92], [8.23, 1.29, 22.13], [9.72, 3.89, 2.48], [11.22, 4.75, 3.7], [8.23, 3.02, 4.94], [9.72, 3.88, 6.14], [11.22, 4.75, 7.35], [8.22, 3.02, 8.59], [9.71, 3.89, 9.79], [11.21, 4.77, 10.99], [8.22, 3.03, 12.3], [11.22, 4.76, 13.6], [9.73, 3.88, 14.79], [8.23, 3.02, 16.01], [11.22, 4.75, 17.26], [9.72, 3.89, 18.47], [8.23, 3.03, 19.68], [11.22, 4.75, 20.92], [9.73, 3.89, 22.13], [11.22, 6.48, 2.48], [12.72, 7.34, 3.7], [9.72, 5.61, 4.94], [11.22, 6.48, 6.15], [12.72, 7.34, 7.35], [9.72, 5.61, 8.58], [11.22, 6.47, 9.82], [12.72, 7.34, 11.01], [9.71, 5.6, 12.3], [12.72, 7.34, 13.6], [11.22, 6.48, 14.78], [9.73, 5.62, 16.01], [12.72, 7.34, 17.23], [11.22, 6.48, 18.46], [9.72, 5.61, 19.68], [12.72, 7.34, 20.92], [11.22, 6.48, 22.13], [3.36, 1.93, 12.78]]}, "run_times": ["search for forms and paths on the learned potential PET-MAD, 2 runs (129 to 181 atoms): 78 to 2,002 s each on 16 vCPUs (AMD EPYC, Intel Xeon).", "r²SCAN relaxations of forms, paths and saddles in the DFT code, 6 runs (181 atoms): 12 to 80 s each on one H100.", "force constants on the learned potential PET-MAD, from which DFT's optimiser starts, 4 runs (181 atoms): 59 to 87 s each on 8 vCPUs (AMD EPYC, Intel Xeon).", "search for forms and paths on the learned potential PET-MAD, 13 runs (129 to 181 atoms): 2 to 846 s each on 8 vCPUs (AMD EPYC, Intel Xeon).", "r²SCAN single point, with a search for lower electronic states, in the DFT code, 4 runs (129 to 181 atoms): 29 to 49 s each on one H100.", "PBEsol stresses of the perfect crystal, for its lattice, in the DFT code (2 atoms): 5 s on 16 vCPUs (AMD EPYC).", "PBEsol single point, with a search for lower electronic states, in the DFT code, 3 runs (129 to 181 atoms): 19 to 28 s each on one H100.", "RPBE stresses of the perfect crystal, for its lattice, in the DFT code (2 atoms): 5 s on 16 vCPUs (AMD EPYC).", "RPBE single point, with a search for lower electronic states, in the DFT code, 3 runs (129 to 181 atoms): 19 to 35 s each on one H100.", "r²SCAN single point, with a search for lower electronic states, in the DFT code, 2 runs (128 to 180 atoms): 316 to 654 s each on 16 vCPUs (AMD EPYC).", "PBEsol single point, with a search for lower electronic states, in the DFT code, 3 runs (128 to 180 atoms): 151 to 348 s each on 16 vCPUs (AMD EPYC).", "RPBE single point, with a search for lower electronic states, in the DFT code, 3 runs (128 to 180 atoms): 141 to 411 s each on 16 vCPUs (AMD EPYC, Intel Xeon).", "r²SCAN relaxations of forms, paths and saddles in the DFT code, 7 runs (129 atoms): 124 to 2,370 s each on 8 vCPUs (AMD EPYC, Intel Xeon).", "r²SCAN relaxations of forms, paths and saddles in the DFT code (129 atoms): 1,883 s on 32 vCPUs (Intel Xeon).", "r²SCAN single point, with a search for lower electronic states, in the DFT code, 3 runs (129 atoms): 26 to 35 s each on one H200."]}